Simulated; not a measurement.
{"formula": "Ca5In2As", "space_group": "I4/mcm", "property": "magnetic ground state among collinear orders", "method": {"name": "r²SCAN", "program": "dft", "known_error": "On metals with no moment on V to Ni or in an f shell in our tests, it told rightly whether a magnet has a net moment or is an antiferromagnet in 4 of 7, gave moments to 7 of 18 that have no magnetic order, and made weak magnets' moments several times too large. Its competing phases and elements may have used any of our builds. Put on one zero, their energies agreed within 0.13 meV per atom in nine of ten, but about one magnetic run in fifty ended in another state."}, "notes": ["The moments are spins alone, and a site's is that within a sphere whose radius is about 0.4 of its atom's shortest bond.", "A label such as Ca2 counts that element's sites, in the structure's order."], "caution": "Some of these results are doubtful; see the notes after them.", "structure": {"cell": {"a": 7.864, "c": 15.659}, "sites": [["Ca", "4c", 0, 0, 0], ["Ca", "16l", 0.1703, 0.6703, 0.1526], ["In", "8h", 0.3719, 0.8719, 0], ["As", "4a", 0, 0, 0.25]], "relaxed_in": "r²SCAN", "starting_structure": "a guess, made by putting other elements into a known structure and scaling its cell"}, "values": {"magnetic_order": "antiferromagnetic", "kind_of_order_is_decided_in_this_method": true, "net_moment_μB_per_formula_unit": 0.0, "site_moments_μB": {"Ca2": [0.05, -0.05]}, "list_of_orders": [{"order": "the ground state's order", "energy_meV_per_magnetic_atom": -4.2}, {"order": "parallel spins", "energy_meV_per_magnetic_atom": 0}, {"order": "no moments", "energy_meV_per_magnetic_atom": 26}]}, "ground_state": {"method": "r²SCAN", "program": "dft", "energy_above_hull_meV_per_atom": 127}, "notes_on_the_results": {"notes": ["By their coarse meshes of k-points, the list's energies can be several meV off.", "Spins are opposed in all of the Ca2–Ca2 pairs at 3.53 Å and in none at 3.79 Å. Only some starts reach its moments, and DFT often gives such a metal moments that the real one lacks, so this one's may not be real.", "This is the lowest state found from seven collinear starts. The list's distances and energies, per magnetic atom, are from rougher runs with fewer k-points, on the structure relaxed from parallel spins. With the full k-points, and relaxed only where that promised a gain, this state lies 4.2 meV per magnetic atom below parallel spins. Relaxing this order promised next to no gain, so its structure is the one to which the parallel start relaxed. The atoms that count as magnetic here are 4/5 of the Ca."]}}